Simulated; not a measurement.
{"formula": "La2Ir5AlB2", "space_group": "P4/mbm", "property": "orbital make-up of the electronic states", "method": {"name": "r²SCAN, with Löwdin's projections of the states", "program": "our DFT code", "known_error": "In our tests on 61 crystals, our DFT code and VASP agreed within 0.05 eV on a centre and 1 point on a share nine times in ten, but another choice of orbitals often changes a share by 10 to 60% of itself, and typically moves a centre by 0.1 eV, or by 0.3 for an early metal's d and 0.7 for a metal's p."}, "notes": ["Our DFT code projects the states on free atoms' orbitals, made orthogonal by Löwdin's method, and our own script averages over energy, so counts and shares are approximate.", "A shell's centre is the mean energy of the middle 80% of its filled states, over all its element's atoms, and its marks are the means around their 10% and 90% points. Its count includes its share of the bonds, so a formally empty shell has one too.", "Energies are from the Fermi level, and states are counted down to −12 eV, or −17 for La 5d, Al 3p and B 2p. A shell may have gaps between its marks, so its centre is a mean and needn't be a level. Weight in a distant band can pull a mark far out, and the centre too.", "Densities of states are of both spins, and are converged to about 5%, except beside narrow peaks and in dips. Those at the Fermi level are averaged over about 0.1 eV, so beside a steep edge they take in its tail.", "The rest of the states lies in shells that aren't named, such as most elements' outer s, or in no orbital, as between the atoms. Most metals' empty p shells aren't projected on, so their neighbours' counts and shares take in part of that weight.", "The d shell of La is wide enough to take in part of the neighbours' states, so its weight in the filled states and at the Fermi level can be too high.", "The f shell of La is empty in the free atom, so its count is mixed in from other states, and its weight in the filled states and at the Fermi level depends much on the projection.", "These states are calculated without spin–orbit coupling, which would split Ir 5d."], "values": {"filled_shells": {"La 5d": {"electrons_per_atom": 2.3, "centre_eV": -4.05, "lower_mark_eV": -8.0, "upper_mark_eV": -1.4}, "La 4f": {"electrons_per_atom": 0.3, "centre_eV": -2.87, "lower_mark_eV": -5.1, "upper_mark_eV": -1.3}, "Ir 5d": {"electrons_per_atom": 7.9, "centre_eV": -3.37, "lower_mark_eV": -5.9, "upper_mark_eV": -1.6}, "Al 3p": {"electrons_per_atom": 2.3, "centre_eV": -3.69, "lower_mark_eV": -7.0, "upper_mark_eV": -1.3}, "B 2p": {"electrons_per_atom": 2.5, "centre_eV": -4.92, "lower_mark_eV": -7.9, "upper_mark_eV": -1.6}}, "states_at_the_fermi_level_per_eV_per_atom": 0.25, "mean_states_per_eV_per_atom_in_ranges_from_the_fermi_level": {"−1.5 to 0 eV": 0.3, "−0.3 to 0 eV": 0.22, "0 to 0.3 eV": 0.29, "0 to 1.5 eV": 0.49}, "shares_at_the_fermi_level_percent": {"Ir 5d": 65, "La 5d": 9, "B 2p": 8, "Al 3p": 3, "La 4f": 2, "the rest": 13}, "states_at_the_fermi_level_per_eV_per_atom_of_its_element": {"La 5d": 0.12, "La 4f": 0.02, "Ir 5d": 0.33, "Al 3p": 0.078, "B 2p": 0.11}}, "structure": {"cell": {"a": 9.889, "c": 3.146}, "sites": [["La", "4g", 0.1791, 0.6791, 0], ["Ir", "2c", 0, 0.5, 0.5], ["Ir", "8j", 0.067, 0.2244, 0.5], ["Al", "2a", 0, 0, 0], ["B", "4g", 0.3809, 0.8809, 0]], "relaxed_in": "r²SCAN", "starting_structure": "a guess, made by putting other elements into a known structure and scaling its cell"}, "ground_state": {"method": "r²SCAN", "program": "our DFT code", "energy_above_hull_meV_per_atom": 236, "magnetic_order": "none"}, "notes_on_the_results": {"notes": ["Within 1.5 eV of the Fermi level the density of states, per eV and atom and averaged over about 0.1 eV, is highest (0.76) at +1.20 eV. Within 1.5 eV of the Fermi level it is lowest (0.21) at −0.35 eV."]}, "run_times": {"this_property": ["Our DFT code, r²SCAN single point with density of states (20 atoms, 176 k-points, 1,029-point k-mesh for the density of states): 24 s on 16 vCPUs (AMD EPYC)."]}}